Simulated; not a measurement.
{"series": "Single impacts of Ar at 15 eV on Si₀.₅Ge₀.₅(100), along the normal, aimed at a point 0.1 Å from the middle of the widest gap between the top atoms", "what_changes": "the surface's ending or coverage, and with it the atoms at the aim", "about": "These values are gathered from the members' own records, and the series may have further members that aren't given here. A pair of members is compared in the methods that have both. The methods disagree on it if two put it in opposite orders, each by more than any stated margin, and it's otherwise too close to tell if one is within that margin. Signs are counted likewise. A percentage is null where the mean size is within the margin. Agreement between methods doesn't show that they're right.", "quantities": [{"quantity": "the share of its energy that the projectile takes away, in %", "methods_and_checks": ["Each value is from one trajectory of a neutral atom into a slab at rest, by Born–Oppenheimer dynamics in VASP in the functional that is named. It hasn't been checked against measurements. The periodic cells are small, which can change what leaves and the damage. Such cells were tested against much larger ones with Ar, on a learned potential. Where either cell lost an atom off its top, both lost as many in about 70%. The counts of broken bonds differed by 28% of their mean. Bonds are judged by distance."], "members": [{"member": "Si₀.₅Ge₀.₅(100)-(2×1), with one Cl on each dimer atom", "note": "In r²SCAN: The Ar is reflected, and keeps 3.22 eV (21.5% of its energy). Nothing else leaves within 404 fs. No bond is left broken or new.", "r²SCAN": 21.5}, {"member": "bare Si₀.₅Ge₀.₅(100), with buckled dimers (p(2×2))", "note": "In r²SCAN: The Ar is reflected, and keeps 5.35 eV (35.7% of its energy). Nothing else leaves within 335 fs. No bond is left broken or new.", "r²SCAN": 35.7}]}, {"quantity": "the projectile's greatest depth beneath the top layer of Si and Ge atoms, in Å", "methods_and_checks": ["Each value is from one trajectory of a neutral atom into a slab at rest, by Born–Oppenheimer dynamics in VASP in the functional that is named. It hasn't been checked against measurements. That layer's height is the one above which the slab at rest has about one such atom per 30 Å²."], "members": [{"member": "Si₀.₅Ge₀.₅(100)-(2×1), with one Cl on each dimer atom", "note": "Its highest Si, which is bonded to 3 Ge and 1 Cl, lies 0.0 Å above that layer, and its highest atom of any kind 2.1 Å.", "r²SCAN": 0.87}, {"member": "bare Si₀.₅Ge₀.₅(100), with buckled dimers (p(2×2))", "note": "Its highest Ge, which is bonded to 2 Ge and 1 Si, lies 0.9 Å above that layer, and its highest atom of any kind 0.9 Å.", "r²SCAN": 0.5}]}, {"quantity": "the greatest kinetic energy of any of the slab's atoms, in eV", "methods_and_checks": ["Each value is from one trajectory of a neutral atom into a slab at rest, by Born–Oppenheimer dynamics in VASP in the functional that is named. It hasn't been checked against measurements."], "members": [{"member": "Si₀.₅Ge₀.₅(100)-(2×1), with one Cl on each dimer atom", "r²SCAN": 3.65}, {"member": "bare Si₀.₅Ge₀.₅(100), with buckled dimers (p(2×2))", "r²SCAN": 2.75}]}, {"quantity": "the potential energy at the step with the greatest force on the projectile, in eV", "methods_and_checks": ["Single points in VASP on structures from one r²SCAN trajectory for each member, counted from the slab at rest and the projectile far away. All the methods share those structures, and what an impact leaves is partly chance, so their agreement doesn't make a jump between members a trend. No such energy has been checked against a measurement."], "members": [{"member": "Si₀.₅Ge₀.₅(100)-(2×1), with one Cl on each dimer atom", "r²SCAN": 11.19, "r²SCAN+rVV10": 10.96, "PBEsol": 10.32, "RPBE": 11.82}, {"member": "bare Si₀.₅Ge₀.₅(100), with buckled dimers (p(2×2))", "r²SCAN": 10.04, "r²SCAN+rVV10": 9.83, "PBEsol": 9.21, "RPBE": 10.58}], "agreement": {"margin": 0.2, "all methods": {"on_each_member's_sign": {"agree": 2, "disagree": 0}, "on_each_pair's_order": {"agree": 1, "disagree": 0}}, "r²SCAN+rVV10 against r²SCAN": {"on_each_member's_sign": {"agree": 2, "disagree": 0}, "on_each_pair's_order": {"agree": 1, "disagree": 0}, "mean_difference": -0.22, "mean_absolute_difference_as_percent_of_the_mean_size": 2.1, "mean_absolute_difference_in_changes_between_members_as_percent_of_their_mean_size": 1.7}, "PBEsol against r²SCAN": {"on_each_member's_sign": {"agree": 2, "disagree": 0}, "on_each_pair's_order": {"agree": 1, "disagree": 0}, "mean_difference": -0.85, "mean_absolute_difference_as_percent_of_the_mean_size": 8.0, "mean_absolute_difference_in_changes_between_members_as_percent_of_their_mean_size": 3.5}, "RPBE against r²SCAN": {"on_each_member's_sign": {"agree": 2, "disagree": 0}, "on_each_pair's_order": {"agree": 1, "disagree": 0}, "mean_difference": 0.585, "mean_absolute_difference_as_percent_of_the_mean_size": 5.5, "mean_absolute_difference_in_changes_between_members_as_percent_of_their_mean_size": 7.8}}}]}